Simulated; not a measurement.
{"series": "Thermal ALD on NiAl(110) from Ni(CO)4", "what_changes": "the co-reactant", "about": "These values are gathered from the members' own records, and the series may have further members that aren't given here. A pair of members is compared in the methods that have both. The methods disagree on it if two put it in opposite orders, each by more than any stated margin, and it's otherwise too close to tell if one is within that margin. Signs are counted likewise. A percentage is null where the mean size is within the margin. Agreement between methods doesn't show that they're right.", "quantities": [{"quantity": "the width of the film's window of self-limited growth up to 400 °C, in K (25 for each temperature in it)", "methods_and_checks": ["Our own mean-field simulations of thermal ALD on one face of the film, every 25 °C from 50 to 650 °C, with rate constants from plane-wave DFT: rev-vdW-DF2's structures and vibrations, and each functional's single points. Doses are 10 Pa of the precursor for 2 s and 100 Pa of each co-reactant for 10 s. optB88-vdW is close kin to rev-vdW-DF2, and RPBE has no dispersion, which can give a molecule a false barrier to landing. The model has only the film's own surface and buries free carbon only where a quantity says so, so it can miss the decomposition that ends a real window. It assumes that by-products never return, so that an uphill cycle can run, that a dose of Si or B limits itself, and that just one layer of a compound film can react in a cycle, and mixes freely. It also assumes that H and a co-reactant's own species don't crowd the precursor's, though in DFT's layers they do. Many windows rest on that, so a note gives rev-vdW-DF2's value with shared crowding where it differs. Each cycle has its own list of steps, whose choice can change a carbon-bearing precursor's growth hundreds of times, and decide whether there is any. A full layer can jam, since a step's products need their whole size in it, which can give a false lack of growth. Growth can be very sensitive to those sizes: making one residue 7% smaller cut one cycle's a hundredfold, and giving fragments that differ only in H their own sizes, in place of one, moved some onsets by over 200 K, in several functionals alike. Growth counts as the film's where it's near its composition, the precursor doesn't go on depositing with its residues, and no one foreign solid stays favoured, with over one atom a nm² of its foreign elements on the face, through all the doses (in unlimited growth, the precursor's) of the last cycle, or of most of the last ones where they swing. One usually is after some dose, so a real film may be impure. Growth doesn't count as self-limited where a longer dose of the precursor, or of a co-reactant with Al or Zn, was found to raise the deposit steeply, to several layers. All four functionals put every checked deposition from a halide, a carbonyl or RuO4 too far uphill, by about half of its enthalpy's mean size, so a lack of growth, or etching, may be false even where they agree. This model missed our pass mark against published processes (70% of each outcome right, and temperatures within 50 K, better than guessing their median and 75% in order). So did an earlier version, whose cases guided its changes. It ran at its own doses, on flat faces, and is fitted to no case, but wasn't built blind to any. Growth counted, self-limited or not, at any temperature that the paper tried, unless one foreign solid stayed favoured. The figures are rev-vdW-DF2's. Its new cases are too few for a pass. Of 6 processes that grew the metal, it grew it in 3, but all of those are just old cases with one more dose. In 6 that grew an oxide or a nitride, it grew no metal, but nothing else either. For 7 precursors, its temperatures of decomposition were a mean 219 K from the published ones (42% of the absolute temperature; +162 K with its sign), or 120 K (23%; +40 K) if their carbon can become graphite, against 85 K for guessing their median. Many of the published ones are only upper bounds, and one is disputed. On the old cases, which are no test of the changes, it grew the metal in 19 of the 24 that did (RPBE in 4, and rev-vdW-DF2 in 2 if every adsorbate crowds every other), and wrongly in 3 of the 11 that didn't. It was off by 78 K (16%; +58 K) in 18 lowest reported temperatures of growth, against 47 K for guessing, and by 267 K (50%; +255 K) in 8 of decomposition, or 126 K (24%; +37 K) with graphite, against 86 K. Temperatures outside 50 to 650 °C count as those ends, and without graphite 9 of the 15 precursors didn't decompose below 650 °C. Most of the processes that grew the metal burn the ligands of Ru, Rh or Ir, and none confirms the model's growth from a chloride, or of a silicide or an aluminide. The model also missed our pass mark on published processes for Co, Cu, Ni, Pt, W and four nitrides, with no silicide or aluminide among them. They were listed beforehand, but the model was then changed after runs on closely related cycles, and a few weren't calculated. In rev-vdW-DF2 it grew the metal in 13 of 15 that did (7 if every adsorbate crowds every other, and 4 in RPBE), though two of those were only a Cu precursor's own decomposition. The count stayed at 13 until more of nitrogen's steps were added, which made it 14, but that came after these results had been seen, so the gain is no test. It grew the metal in just 2 of 12 more that had been set aside as poorer tests. It grew a conducting nitride in 2 of 10 that did, and only from 450 °C. Of 28 that gave an oxide, another nitride or nothing, it wrongly grew the conductor in 11 (4 with that crowding), and nothing in 14. With O₂ or O₃ as the only co-reactant, all 12 processes of Co, Cu, Ni and W really gave oxides, but it gave the metal in 7. It was off by a mean 122 K (23% of the absolute temperature; +89 K with its sign) in 11 lowest reported temperatures of growth, most of all on the nitrides, against 79 K for guessing their median. In 11 temperatures of decomposition, many only bounds and none on Cu or Ni, it was off by 264 K (51%; +264 K), or 135 K (26%; +84 K) with graphite, against 66 K. Those figures count as 650 °C the 2 that didn't grow below that, and the 7 that didn't decompose (1 with graphite)."], "members": [{"member": "Al(C2H5)3", "note": "Any metal from the precursor by itself grows at this compound face's rates, though it would soon cover the face, so such growth may be false. The precursor's carbon has no sink in the model's main runs, so any that stays shuts the face, and limits the growth by assumption. A lack of deposition by the precursor alone, or a window's upper end, is therefore no sign that it's stable. In the other limit, if its carbon can also become graphite with no barrier, which may be too easy, the precursor alone first goes on depositing at 50 °C in rev-vdW-DF2. Only bare C atoms and chains become graphite, so any other fragments can jam the face, and delay that by over 100 K.", "rev-vdW-DF2": 0.0, "r²SCAN+rVV10": 0.0, "optB88-vdW": 0.0, "RPBE": 0.0}, {"member": "Al(CH3)2Cl and then H2", "note": "Any metal from the precursor by itself grows at this compound face's rates, though it would soon cover the face, so such growth may be false. The precursor's carbon has no sink in the model's main runs, so any that stays shuts the face, and limits the growth by assumption. A lack of deposition by the precursor alone, or a window's upper end, is therefore no sign that it's stable. In the other limit, if its carbon can also become graphite with no barrier, which may be too easy, the precursor alone first goes on depositing at 50 °C in rev-vdW-DF2. Only bare C atoms and chains become graphite, so any other fragments can jam the face, and delay that by over 100 K.", "rev-vdW-DF2": 0.0, "r²SCAN+rVV10": 0.0, "optB88-vdW": 0.0, "RPBE": 0.0}, {"member": "Al(CH3)3", "note": "Any metal from the precursor by itself grows at this compound face's rates, though it would soon cover the face, so such growth may be false. The precursor's carbon has no sink in the model's main runs, so any that stays shuts the face, and limits the growth by assumption. A lack of deposition by the precursor alone, or a window's upper end, is therefore no sign that it's stable. In the other limit, if its carbon can also become graphite with no barrier, which may be too easy, the precursor alone first goes on depositing at 50 °C in rev-vdW-DF2. Only bare C atoms and chains become graphite, so any other fragments can jam the face, and delay that by over 100 K. Near or below the simulated amounts of Al(CH3)*, DFT's layers rebuild the face or react, so their saturation is unsure, and a real face may go on reacting.", "rev-vdW-DF2": 0.0, "r²SCAN+rVV10": 0.0, "optB88-vdW": 0.0, "RPBE": 0.0}, {"member": "Al(CH3)3 and then H2", "note": "Any metal from the precursor by itself grows at this compound face's rates, though it would soon cover the face, so such growth may be false. The precursor's carbon has no sink in the model's main runs, so any that stays shuts the face, and limits the growth by assumption. A lack of deposition by the precursor alone, or a window's upper end, is therefore no sign that it's stable. In the other limit, if its carbon can also become graphite with no barrier, which may be too easy, the precursor alone first goes on depositing at 50 °C in rev-vdW-DF2. Only bare C atoms and chains become graphite, so any other fragments can jam the face, and delay that by over 100 K.", "rev-vdW-DF2": 0.0, "r²SCAN+rVV10": 0.0, "optB88-vdW": 0.0, "RPBE": 0.0}, {"member": "Al(CH3CH(CH2)CH3)3", "note": "Any metal from the precursor by itself grows at this compound face's rates, though it would soon cover the face, so such growth may be false. The precursor's carbon has no sink in the model's main runs, so any that stays shuts the face, and limits the growth by assumption. A lack of deposition by the precursor alone, or a window's upper end, is therefore no sign that it's stable. In the other limit, if its carbon can also become graphite with no barrier, which may be too easy, the precursor alone first goes on depositing at 50 °C in rev-vdW-DF2. Only bare C atoms and chains become graphite, so any other fragments can jam the face, and delay that by over 100 K.", "rev-vdW-DF2": 0.0, "r²SCAN+rVV10": 0.0, "optB88-vdW": 0.0, "RPBE": 0.0}, {"member": "Al(N(CH3)2)3 and then H2", "note": "Any metal from the precursor by itself grows at this compound face's rates, though it would soon cover the face, so such growth may be false. The precursor's carbon has no sink in the model's main runs, so any that stays shuts the face, and limits the growth by assumption. A lack of deposition by the precursor alone, or a window's upper end, is therefore no sign that it's stable. In the other limit, if its carbon can also become graphite with no barrier, which may be too easy, the precursor alone first goes on depositing at 50 °C in rev-vdW-DF2. Only bare C atoms and chains become graphite, so any other fragments can jam the face, and delay that by over 100 K.", "rev-vdW-DF2": 0.0, "r²SCAN+rVV10": 0.0, "optB88-vdW": 0.0, "RPBE": 0.0}, {"member": "AlCl3 and then H2", "note": "Any metal from the precursor by itself grows at this compound face's rates, though it would soon cover the face, so such growth may be false. The precursor's carbon has no sink in the model's main runs, so any that stays shuts the face, and limits the growth by assumption. A lack of deposition by the precursor alone, or a window's upper end, is therefore no sign that it's stable. In the other limit, if its carbon can also become graphite with no barrier, which may be too easy, the precursor alone first goes on depositing at 50 °C in rev-vdW-DF2. Only bare C atoms and chains become graphite, so any other fragments can jam the face, and delay that by over 100 K.", "rev-vdW-DF2": 0.0, "r²SCAN+rVV10": 0.0, "optB88-vdW": 0.0, "RPBE": 0.0}, {"member": "AlH(CH3)2", "note": "Any metal from the precursor by itself grows at this compound face's rates, though it would soon cover the face, so such growth may be false. The precursor's carbon has no sink in the model's main runs, so any that stays shuts the face, and limits the growth by assumption. A lack of deposition by the precursor alone, or a window's upper end, is therefore no sign that it's stable. In the other limit, if its carbon can also become graphite with no barrier, which may be too easy, the precursor alone first goes on depositing at 50 °C in rev-vdW-DF2. Only bare C atoms and chains become graphite, so any other fragments can jam the face, and delay that by over 100 K. Near or below the simulated amounts of Al(CH3)*, DFT's layers rebuild the face or react, so their saturation is unsure, and a real face may go on reacting.", "rev-vdW-DF2": 0.0, "r²SCAN+rVV10": 0.0, "optB88-vdW": 0.0, "RPBE": 0.0}, {"member": "AlH3(N(CH3)3)", "note": "Any metal from the precursor by itself grows at this compound face's rates, though it would soon cover the face, so such growth may be false. The precursor's carbon has no sink in the model's main runs, so any that stays shuts the face, and limits the growth by assumption. A lack of deposition by the precursor alone, or a window's upper end, is therefore no sign that it's stable. In the other limit, if its carbon can also become graphite with no barrier, which may be too easy, the precursor alone first goes on depositing at 50 °C in rev-vdW-DF2. Only bare C atoms and chains become graphite, so any other fragments can jam the face, and delay that by over 100 K. In rev-vdW-DF2 at 100 °C a dose converts or removes nearly all of the main solid in the one layer within reach, so with a deeper reach it might go on.", "rev-vdW-DF2": 0.0, "r²SCAN+rVV10": 0.0, "optB88-vdW": 0.0, "RPBE": 0.0}, {"member": "AlI3 and then H2", "note": "Any metal from the precursor by itself grows at this compound face's rates, though it would soon cover the face, so such growth may be false. The precursor's carbon has no sink in the model's main runs, so any that stays shuts the face, and limits the growth by assumption. A lack of deposition by the precursor alone, or a window's upper end, is therefore no sign that it's stable. In the other limit, if its carbon can also become graphite with no barrier, which may be too easy, the precursor alone first goes on depositing at 50 °C in rev-vdW-DF2. Only bare C atoms and chains become graphite, so any other fragments can jam the face, and delay that by over 100 K.", "rev-vdW-DF2": 0.0, "r²SCAN+rVV10": 0.0, "optB88-vdW": 0.0, "RPBE": 0.0}], "agreement": {"margin": 25.0, "all methods but RPBE": {"on_each_member's_sign": {"agree": 0, "disagree": 0, "too_close_to_tell": 10}, "on_each_pair's_order": {"agree": 0, "disagree": 0, "too_close_to_tell": 45}}, "all methods": {"on_each_member's_sign": {"agree": 0, "disagree": 0, "too_close_to_tell": 10}, "on_each_pair's_order": {"agree": 0, "disagree": 0, "too_close_to_tell": 45}}, "r²SCAN+rVV10 against rev-vdW-DF2": {"on_each_member's_sign": {"agree": 0, "disagree": 0, "too_close_to_tell": 10}, "on_each_pair's_order": {"agree": 0, "disagree": 0, "too_close_to_tell": 45}, "mean_difference": 0.0, "mean_absolute_difference_as_percent_of_the_mean_size": null, "mean_absolute_difference_in_changes_between_members_as_percent_of_their_mean_size": null}, "optB88-vdW against rev-vdW-DF2": {"on_each_member's_sign": {"agree": 0, "disagree": 0, "too_close_to_tell": 10}, "on_each_pair's_order": {"agree": 0, "disagree": 0, "too_close_to_tell": 45}, "mean_difference": 0.0, "mean_absolute_difference_as_percent_of_the_mean_size": null, "mean_absolute_difference_in_changes_between_members_as_percent_of_their_mean_size": null}, "RPBE against rev-vdW-DF2": {"on_each_member's_sign": {"agree": 0, "disagree": 0, "too_close_to_tell": 10}, "on_each_pair's_order": {"agree": 0, "disagree": 0, "too_close_to_tell": 45}, "mean_difference": 0.0, "mean_absolute_difference_as_percent_of_the_mean_size": null, "mean_absolute_difference_in_changes_between_members_as_percent_of_their_mean_size": null}}}]}